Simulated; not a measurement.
{"formula": "Ca3Zn3Al", "space_group": "Cmcm", "property": "plasma frequency and Fermi velocity", "method": {"name": "r²SCAN", "program": "The DFT code and BoltzTraP2 26.3.1", "known_error": "In our tests on 28 metals, its plasma frequencies missed the measured ones by 13% in the median and were mostly too high, most of all in the magnets Fe and FeSn, at 1.7 and 2.6 times the measured."}, "notes": ["BoltzTraP2 interpolated the bands from 808 irreducible k-points. The sums over the Fermi surface are at 300 K, without spin–orbit coupling. The plasma frequency is Drude's, unscreened. All electrons are taken to have one mean free path λ, which isn't calculated. Correlations that make electrons heavier are left out."], "caution": "The crystal's structure or ground state is in some doubt; see the notes after the results.", "structure": {"cell": {"a": 4.396, "b": 10.877, "c": 13.914}, "sites": [["Ca", "4c", 0, 0.0128, 0.25], ["Ca", "8f", 0, 0.2766, 0.6048], ["Zn", "4c", 0, 0.314, 0.25], ["Zn", "8f", 0, 0.4359, 0.089], ["Al", "4a", 0, 0, 0]], "relaxed_in": "r²SCAN", "starting_structure": "a guess, made by putting other elements into another crystal's structure, and relaxing or resizing it with learned potentials"}, "values": {"plasma_frequency_eV": 3.44, "rms_fermi_velocity_1e5_m_per_s": 4.48, "resistivity_times_mean_free_path_1e-16_ohm_m2": 20.3, "lowest_plasma_frequency_eV": 2.28, "highest_plasma_frequency_eV": 4.33, "resistivity_times_mean_free_path_along_best_axis_1e-16_ohm_m2": 12.8, "resistivity_times_mean_free_path_along_worst_axis_1e-16_ohm_m2": 41.1}, "ground_state": {"method": "r²SCAN", "program": "dft", "energy_above_hull_meV_per_atom": 2, "magnetic_order": "none"}, "notes_on_the_results": {"notes": ["The plasma frequency is 4.33 eV along a, 3.42 along c and 2.28 along b, with a root mean square of 3.44. On their own k-mesh, these sums have 0.54 states per eV and atom at the Fermi level.", "The resistivity times λ is 12.8 × 10⁻¹⁶ Ω m² along a, 22.3 along c and 41.1 along b, with a harmonic mean of 20.3.", "The remaining notes are on the crystal's structure and ground state.", "Learned potentials relaxed some other structures of this formula and put them higher, and DFT didn't calculate them, so one may still be lower."]}, "run_times": {"this_property": ["r²SCAN single point with band energies, 7 runs (14 atoms, 180 k-points): from 16 s (bands at 60 k-points) to 49 s (bands at 808 k-points) on 16 vCPUs (AMD EPYC), summing to 3.6 min.", "BoltzTraP2, band interpolation and Boltzmann transport, 4 runs (14 atoms, 10 bands): from 4 s (60 irreducible k-points) to 8 s (808 irreducible k-points) on 4 vCPUs (AMD EPYC), summing to 21 s.", "Together these used 60 vCPU-minutes."]}}